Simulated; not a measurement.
{"series": "Diffusion of Nb along interfaces of Ru (hcp)", "what_changes": "the liner or cap", "about": "These values are gathered from the members' own records, and the series may have further members that aren't given here. A pair of members is compared in the methods that have both. The methods disagree on it if two put it in opposite orders, each by more than any stated margin, and it's otherwise too close to tell if one is within that margin. Signs are counted likewise. A percentage is null where the mean size is within the margin. Agreement between methods doesn't show that they're right.", "quantities": [{"quantity": "activation energy in the easiest direction, in eV", "methods_and_checks": ["r²SCAN forms and saddles in the DFT code, from a learned potential's search, with the other methods as single points on those structures, scaled to their own lattices. They're at 0 K, with one defect in a small periodic cell. Each activation energy counts from the lowest state in its own cell, so an interface that binds the mover can have a higher one than the crystal and still carry more. H, B, C, N and O were made to travel only as interstitials. Guests weren't tried inside the liner or cap. This sort missed its lab check, of activation energies along wires' interfaces. Differences between liners or caps were off by 0.39 eV, or 128% of their measured size. Real liners and caps are often amorphous, and ours are crystals."], "members": [{"member": "coincidence interface of Ru(0001) with Ti-terminated TiN(111)", "r²SCAN": 4.16, "PBEsol": 4.5, "RPBE": 3.93}, {"member": "coincidence interface of Ru(0001) with β-Si3N4(0001)", "r²SCAN": 3.46, "PBEsol": 3.62, "RPBE": 3.19}], "agreement": {"margin": 0.05, "all methods": {"on_each_member's_sign": {"agree": 2, "disagree": 0}, "on_each_pair's_order": {"agree": 1, "disagree": 0}}, "PBEsol against r²SCAN": {"on_each_member's_sign": {"agree": 2, "disagree": 0}, "on_each_pair's_order": {"agree": 1, "disagree": 0}, "mean_difference": 0.25, "mean_absolute_difference_as_percent_of_the_mean_size": 6.6, "mean_absolute_difference_in_changes_between_members_as_percent_of_their_mean_size": 25.7}, "RPBE against r²SCAN": {"on_each_member's_sign": {"agree": 2, "disagree": 0}, "on_each_pair's_order": {"agree": 1, "disagree": 0}, "mean_difference": -0.25, "mean_absolute_difference_as_percent_of_the_mean_size": 6.6, "mean_absolute_difference_in_changes_between_members_as_percent_of_their_mean_size": 5.7}}}, {"quantity": "segregation energy of the lowest state, in eV (negative where it's bound)", "methods_and_checks": ["r²SCAN forms and saddles in the DFT code, from a learned potential's search, with the other methods as single points on those structures, scaled to their own lattices. They're at 0 K, with one defect in a small periodic cell. Each activation energy counts from the lowest state in its own cell, so an interface that binds the mover can have a higher one than the crystal and still carry more. H, B, C, N and O were made to travel only as interstitials. Guests weren't tried inside the liner or cap. This sort missed its lab check, of activation energies along wires' interfaces. Differences between liners or caps were off by 0.39 eV, or 128% of their measured size. Real liners and caps are often amorphous, and ours are crystals."], "members": [{"member": "coincidence interface of Ru(0001) with Ti-terminated TiN(111)", "r²SCAN": -0.19, "PBEsol": -0.19, "RPBE": -0.17}, {"member": "coincidence interface of Ru(0001) with β-Si3N4(0001)", "r²SCAN": -1.18, "PBEsol": -1.11, "RPBE": -1.06}], "agreement": {"margin": 0.05, "all methods": {"on_each_member's_sign": {"agree": 2, "disagree": 0}, "on_each_pair's_order": {"agree": 1, "disagree": 0}}, "PBEsol against r²SCAN": {"on_each_member's_sign": {"agree": 2, "disagree": 0}, "on_each_pair's_order": {"agree": 1, "disagree": 0}, "mean_difference": 0.035, "mean_absolute_difference_as_percent_of_the_mean_size": 5.1, "mean_absolute_difference_in_changes_between_members_as_percent_of_their_mean_size": 7.1}, "RPBE against r²SCAN": {"on_each_member's_sign": {"agree": 2, "disagree": 0}, "on_each_pair's_order": {"agree": 1, "disagree": 0}, "mean_difference": 0.07, "mean_absolute_difference_as_percent_of_the_mean_size": 10.2, "mean_absolute_difference_in_changes_between_members_as_percent_of_their_mean_size": 10.1}}}, {"quantity": "activation energy in the easiest direction less the perfect crystal's, in eV", "methods_and_checks": ["r²SCAN forms and saddles in the DFT code, from a learned potential's search, with the other methods as single points on those structures, scaled to their own lattices. They're at 0 K, with one defect in a small periodic cell. Each activation energy counts from the lowest state in its own cell, so an interface that binds the mover can have a higher one than the crystal and still carry more. H, B, C, N and O were made to travel only as interstitials. Guests weren't tried inside the liner or cap. This sort missed its lab check, of activation energies along wires' interfaces. Differences between liners or caps were off by 0.39 eV, or 128% of their measured size. Real liners and caps are often amorphous, and ours are crystals."], "members": [{"member": "coincidence interface of Ru(0001) with Ti-terminated TiN(111)", "r²SCAN": -0.89, "PBEsol": -0.83, "RPBE": -0.79}, {"member": "coincidence interface of Ru(0001) with β-Si3N4(0001)", "r²SCAN": -1.6, "PBEsol": -1.72, "RPBE": -1.53}], "agreement": {"margin": 0.05, "all methods": {"on_each_member's_sign": {"agree": 2, "disagree": 0}, "on_each_pair's_order": {"agree": 1, "disagree": 0}}, "PBEsol against r²SCAN": {"on_each_member's_sign": {"agree": 2, "disagree": 0}, "on_each_pair's_order": {"agree": 1, "disagree": 0}, "mean_difference": -0.03, "mean_absolute_difference_as_percent_of_the_mean_size": 7.2, "mean_absolute_difference_in_changes_between_members_as_percent_of_their_mean_size": 25.4}, "RPBE against r²SCAN": {"on_each_member's_sign": {"agree": 2, "disagree": 0}, "on_each_pair's_order": {"agree": 1, "disagree": 0}, "mean_difference": 0.085, "mean_absolute_difference_as_percent_of_the_mean_size": 6.8, "mean_absolute_difference_in_changes_between_members_as_percent_of_their_mean_size": 4.2}}}, {"quantity": "activation energy of that mover's dilute flux in the easiest direction less the perfect crystal's, in eV (with the segregation energy counted)", "methods_and_checks": ["r²SCAN forms and saddles in the DFT code, from a learned potential's search, with the other methods as single points on those structures, scaled to their own lattices. They're at 0 K, with one defect in a small periodic cell. Each activation energy counts from the lowest state in its own cell, so an interface that binds the mover can have a higher one than the crystal and still carry more. H, B, C, N and O were made to travel only as interstitials. Guests weren't tried inside the liner or cap. This sort missed its lab check, of activation energies along wires' interfaces. Differences between liners or caps were off by 0.39 eV, or 128% of their measured size. Real liners and caps are often amorphous, and ours are crystals."], "members": [{"member": "coincidence interface of Ru(0001) with Ti-terminated TiN(111)", "r²SCAN": -1.08, "PBEsol": -1.03, "RPBE": -0.95}, {"member": "coincidence interface of Ru(0001) with β-Si3N4(0001)", "r²SCAN": -2.78, "PBEsol": -2.83, "RPBE": -2.59}], "agreement": {"margin": 0.05, "all methods": {"on_each_member's_sign": {"agree": 2, "disagree": 0}, "on_each_pair's_order": {"agree": 1, "disagree": 0}}, "PBEsol against r²SCAN": {"on_each_member's_sign": {"agree": 2, "disagree": 0}, "on_each_pair's_order": {"agree": 1, "disagree": 0}, "mean_difference": 0.0, "mean_absolute_difference_as_percent_of_the_mean_size": 2.6, "mean_absolute_difference_in_changes_between_members_as_percent_of_their_mean_size": 5.9}, "RPBE against r²SCAN": {"on_each_member's_sign": {"agree": 2, "disagree": 0}, "on_each_pair's_order": {"agree": 1, "disagree": 0}, "mean_difference": 0.16, "mean_absolute_difference_as_percent_of_the_mean_size": 8.3, "mean_absolute_difference_in_changes_between_members_as_percent_of_their_mean_size": 3.5}}}]}